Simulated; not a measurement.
{"formula": "AgSbTe2", "space_group": "R-3m", "property": "Bader charges", "method": {"name": "r²SCAN+rVV10, with Bader's analysis of the density", "program": "our DFT code", "known_error": "In our tests on over 100 crystals, our DFT code's and VASP's mean charges of an element differed by 0.01 e in the median, and by about 0.3 e at most, in perchlorates, where our DFT code's match a calculation with all the electrons."}, "notes": ["A Bader charge is not an oxidation state: in a salt it's usually smaller, and in an alloy it also counts how the atoms share the space.", "Our own script averages the atoms' charges, and gives any maximum of the density on a bond between two like atoms of a non-metal or metalloid to those atoms.", "Electrons between the atoms, as in an electride, count as an atom's unless the density has a maximum there.", "The values leave out spin–orbit coupling.", "The remaining notes are on the crystal's structure and ground state.", "r²SCAN+rVV10 puts Cu's and Ag's filled d levels too high, so such a compound's gap is typically 0.6 to 1.1 eV too narrow, and can close."], "caution": "The crystal's structure or ground state is in some doubt; see the notes after the results.", "structure": {"cell": {"a": 4.314, "c": 20.698}, "sites": [["Ag", "3a", 0, 0, 0], ["Sb", "3b", 0, 0, 0.5], ["Te", "6c", 0, 0, 0.2541]], "relaxed_in": "r²SCAN+rVV10", "starting_structure": "a guess, made by putting other elements into another crystal's structure, and relaxing or resizing it with learned potentials"}, "values": {"mean_charges_e": {"Ag": 0.2, "Sb": 0.58, "Te": -0.39}, "mean_basin_volumes_Å3": {"Ag": 20.7, "Sb": 25.5, "Te": 32.5}}, "ground_state": {"method": "r²SCAN+rVV10", "program": "our DFT code", "energy_above_hull_meV_per_atom": 11, "magnetic_order": "none"}, "notes_on_the_results": {"notes": ["The remaining notes are on the crystal's structure and ground state.", "The crystal's relaxation moved far from the starting structure.", "The crystal's relaxation began in space group C2/c with 16 atoms in the primitive cell, and ended within 0.03 Å of the higher symmetry of space group R-3m."]}, "run_times": {"this_property": ["Our DFT code, r²SCAN+rVV10 single point with Bader charges (4 atoms, 2,048 k-points): 26 s on 4 vCPUs (Intel Xeon)."]}}